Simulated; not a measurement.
{"property": "how strain changes a point defect's energies", "host": "4H-SiC", "formula": "SiC", "defect": "B on a site of Si paired with C on a site of Si", "symbol": "B_Si–C_Si", "method": "Plane-wave PAW DFT, in a supercell of 400 sites with one k-point at Γ, Gaussian smearing of 0.01 eV and no symmetry, at 0 K and without vibrations, dispersion or spin–orbit coupling. Each charge starts from its own lowest site, structure and spin, which a search of many sites, rebonded shapes and random moves had found in r²SCAN and HSE06, without strain and with an older build. HSE06 relaxed the atoms to 0.005 eV/Å without strain, and to 0.01 at each strain of the series. DD-r²SCAN and r²SCAN each moved the atoms again, without strain. Each method has its own lattice and elastic constants, and its cutoff's middle is 390 eV in HSE06, 450 eV in DD-r²SCAN and 450 eV in r²SCAN. DD-r²SCAN is a dielectric-dependent global hybrid on r²SCAN, whose 15.1% of exact exchange is the inverse of r²SCAN's optical permittivity. G₀W₀ gives only the slope of the host's gap, on r²SCAN's orbitals and lattice and among 6×6×2 k-points. Each relaxed cell was searched for lower electronic states, with an open shell's net spin held. A strained one starts from the unstrained structure and magnetic order, so another form may come lower under strain. Dipoles come from the stress less the perfect supercell's, averaged over the defect's own symmetry. Charged formation energies have Kumagai and Oba's correction, with r²SCAN's static permittivity and its slope in the strain. Their dipoles take the band edge's own slope, in place of the program's estimated offset.", "known_error": "Against measurements, and as a share of their mean size, HSE06 missed the volumes of 12 dopants in Si, Ge, GaAs and diamond by 20% on average, the pressure shifts of 16 levels in Si, Ge, GaAs and InP by 19%, and the traceless dipoles of 6 defects in Si and diamond by 26%, with every clear sign right. Most of those levels' shifts are largely the band's own. No other host was checked, and so no oxide or nitride.", "definitions": "Strain and stress are positive in tension. The conventional cell's a lies along x and its b in the plane of x and y, and tensors are listed as xx, yy, zz, yz, xz and xy. The elastic dipole is minus the formation energy's slope in the strain, with the atoms' chemical potentials fixed. The relaxation volume is that energy's slope in the pressure, where 1 Å³ is 6.24 meV/GPa. It's the crystal's change of volume at a fixed number of sites. An atom's listed neighbours are only its nearest, and may leave out bonds that are over about a tenth longer. A charged defect's values depend on where its electrons go, and have the Fermi level tied to the valence band's top unless they name the conduction band. Where a strain splits either edge, dipoles and slopes take its mean, while the series takes the highest valence state and the lowest conduction one. Under biaxial strain the crystal is a film on the named plane with a free face, and under uniaxial stress a bar along the named direction with free sides, both by linear elasticity. Slopes are for the printed orientation under each equivalent plane or direction. The series takes at each sign the one that lowers the energy most, as if the defect could turn. Each charge is oriented and turned by itself, so the difference of two charges' printed slopes needn't be a level's. The values hold only for the printed form and its copies under the host's symmetry. Any form on an unlike site or along an unlike bond (basal instead of along c, or the reverse) wasn't strained, though it can lie close in energy and have slopes of the other sign.", "notes": ["At the charge -1: In the search this pair lay above its separated parts at every Fermi level, so it isn't bound, and would last only while they can't move."], "host_crystal": {"space_group": "P6_3mc", "a_b_c_Å": {"HSE06": [3.073, 3.073, 10.056], "DD-r²SCAN": [3.069, 3.069, 10.048], "r²SCAN": [3.078, 3.078, 10.077]}, "volume_per_atom_Å3": {"HSE06": 10.28, "DD-r²SCAN": 10.25, "r²SCAN": 10.33}, "bulk_modulus_GPa": {"HSE06": 233, "DD-r²SCAN": 235, "r²SCAN": 227}, "elastic_constants_in_HSE06_GPa": {"C11": 528, "C12": 115, "C13": 58, "C33": 577, "C44": 171, "C66": 207}, "band_gap_eV": {"HSE06": 3.15, "DD-r²SCAN": 3.51, "r²SCAN": 2.61}, "gap_under_pressure_meV_per_GPa": {"HSE06": 2.4, "DD-r²SCAN": 3.0, "r²SCAN": 2.2, "G₀W₀": 4.4}, "dipole_to_add_per_unit_charge_for_the_conduction_band_in_HSE06_eV": [-2.6, -2.6, 6.7, 0.0, 0.0, 0.0]}, "states": [{"charge": 1, "net_spin_μB": 0, "structure_in_HSE06": {"point_group_within_0.1_Å": "1", "in_words": "One B has 3 C at 1.62 Å, and lies 0.48 Å from a site of Si, which in the perfect crystal has 4 neighbours at a mean 1.88 Å. One C has 4 C at 1.47 to 1.74 Å, and lies 0.17 Å from a site of Si, which in the perfect crystal has 4 neighbours at a mean 1.88 Å. The host's other largest moves are C by 0.83 Å and C by 0.36 Å.", "nearest_atoms_Å": ["C -0.83 -1.51 -0.04", "B 0.83 1.51 0.04", "C 0.45 -1.45 -0.77", "C -2.10 -0.79 -0.67", "C -0.75 -1.57 1.56", "C -0.57 1.91 -0.68", "C 0.82 1.11 1.61", "C 2.23 1.92 -0.68", "C -0.52 -3.06 -0.77"]}, "Bader_charges_and_volumes_in_HSE06": "B +1.89 e and 3.3 Å³; C +0.06 e and 6.9 Å³; the perfect host's C -2.87 e and 16.3 Å³; the perfect host's Si +2.87 e and 4.3 Å³", "elastic_dipole_eV": {"HSE06": [-21.6, -12.2, -22.5, 6.0, 1.5, -5.8], "DD-r²SCAN": [-21.1, -11.9, -22.3, 5.7, 1.2, -3.8], "r²SCAN": [-19.5, -13.1, -21.9, 4.2, 1.1, -0.7]}, "relaxation_volume_Å3": {"HSE06": -12.9, "DD-r²SCAN": -12.6, "r²SCAN": -12.9}, "relaxation_volume_with_the_Fermi_level_at_the_conduction_band_Å3": {"HSE06": -12.6, "DD-r²SCAN": -12.1, "r²SCAN": -12.5}, "slopes_of_the_formation_energy": {"meV_per_%_of_biaxial_strain": {"(0 0 1)": {"HSE06": 293, "DD-r²SCAN": 289, "r²SCAN": 287}}, "meV_per_%_of_strain_under_uniaxial_stress": {"[1 0 0]": {"HSE06": 172, "DD-r²SCAN": 170, "r²SCAN": 154}, "[1 1 0]": {"HSE06": 148, "DD-r²SCAN": 127, "r²SCAN": 103}, "[0 1 0]": {"HSE06": 27, "DD-r²SCAN": 49, "r²SCAN": 88}}}}, {"charge": 0, "net_spin_μB": 1, "structure_in_HSE06": {"point_group_within_0.04_Å": "1", "in_words": "One B has 3 C at 1.63 to 1.64 Å, and lies 0.41 Å from a site of Si, which in the perfect crystal has 4 neighbours at a mean 1.88 Å. One C has 4 C at 1.57 to 1.67 Å, and lies on a site of Si, which in the perfect crystal has 4 neighbours at a mean 1.88 Å. The host's other largest moves are C by 0.41 Å. The largest moments, in μB, are 0.53 on C.", "nearest_atoms_Å": ["C -0.78 -1.54 -0.07", "B 0.78 1.54 0.07", "C 0.55 -0.96 -0.68", "C -0.63 2.00 -0.62", "C 2.18 2.01 -0.63", "C 0.78 1.19 1.67", "C -2.12 -0.73 -0.62", "C -0.77 -1.51 1.59", "C -0.78 -3.11 -0.63"]}, "Bader_charges_and_volumes_in_HSE06": "B +1.87 e and 3.2 Å³; C +0.10 e and 6.8 Å³", "elastic_dipole_eV": {"HSE06": [-22.7, -13.7, -22.3, 2.5, 1.3, 2.2], "DD-r²SCAN": [-22.5, -13.0, -22.1, 2.7, 1.3, 2.3], "r²SCAN": [-21.9, -13.0, -21.4, 2.6, 1.3, 2.1]}, "relaxation_volume_Å3": {"HSE06": -13.5, "DD-r²SCAN": -13.1, "r²SCAN": -13.2}, "slopes_of_the_formation_energy": {"meV_per_%_of_biaxial_strain": {"(0 0 1)": {"HSE06": 319, "DD-r²SCAN": 315, "r²SCAN": 311}}, "meV_per_%_of_strain_under_uniaxial_stress": {"[1 0 0]": {"HSE06": 181, "DD-r²SCAN": 183, "r²SCAN": 177}, "[1 1 0]": {"HSE06": 76, "DD-r²SCAN": 73, "r²SCAN": 75}, "[0 1 0]": {"HSE06": 122, "DD-r²SCAN": 121, "r²SCAN": 120}}}}, {"charge": -1, "net_spin_μB": 0, "structure_in_HSE06": {"point_group_within_0.1_Å": "m", "in_words": "One B has 4 C at 1.74 to 1.81 Å, and lies on a site of Si, which in the perfect crystal has 4 neighbours at a mean 1.89 Å. One C has 4 C at 1.66 to 1.68 Å, and lies on a site of Si, which in the perfect crystal has 4 neighbours at a mean 1.88 Å.", "nearest_atoms_Å": ["C -0.75 -0.43 -1.20", "B 0.75 0.43 1.20", "C 0.58 -1.22 -1.78", "C -0.77 1.12 -1.78", "C -2.12 -1.22 -1.77", "C -0.68 -0.39 0.47", "C 2.20 -0.39 0.69", "C 0.76 2.10 0.69", "C 0.75 0.43 3.02"]}, "Bader_charges_and_volumes_in_HSE06": "B +1.69 e and 3.6 Å³; C +0.09 e and 7.0 Å³", "elastic_dipole_eV": {"HSE06": [-25.0, -25.2, -20.1, -0.1, -0.2, 0.2], "DD-r²SCAN": [-24.6, -24.8, -19.5, -0.1, -0.2, 0.2], "r²SCAN": [-24.0, -24.2, -18.9, -0.1, -0.2, 0.2]}, "relaxation_volume_Å3": {"HSE06": -16.1, "DD-r²SCAN": -15.6, "r²SCAN": -15.8}, "relaxation_volume_with_the_Fermi_level_at_the_conduction_band_Å3": {"HSE06": -16.5, "DD-r²SCAN": -16.1, "r²SCAN": -16.1}, "slopes_of_the_formation_energy": {"meV_per_%_of_biaxial_strain": {"(0 0 1)": {"HSE06": 461, "DD-r²SCAN": 458, "r²SCAN": 448}}, "meV_per_%_of_strain_under_uniaxial_stress": {"[1 0 0], [1 1 0]": {"HSE06": 181, "DD-r²SCAN": 181, "r²SCAN": 178}, "[0 1 0]": {"HSE06": 185, "DD-r²SCAN": 185, "r²SCAN": 182}}}}], "levels": [{"transition": "(+1/0)", "above_the_valence_band_eV": {"HSE06": 0.39, "DD-r²SCAN": 0.38, "r²SCAN": 0.0}, "growth_of_its_distance_from_the_valence_band_meV_per_GPa": {"HSE06": -3, "DD-r²SCAN": -3, "r²SCAN": -2}, "growth_of_its_distance_from_the_conduction_band_meV_per_GPa": {"HSE06": 6, "DD-r²SCAN": 6, "r²SCAN": 5}}, {"transition": "(0/-1)", "notes": ["These charges' lowest forms are different centres, on unlike sites, along unlike axes or with their parts exchanged. So this level and its shifts hold only if the defect can move from one to the other."], "above_the_valence_band_eV": {"HSE06": 0.86, "DD-r²SCAN": 1.07, "r²SCAN": 0.56}, "growth_of_its_distance_from_the_valence_band_meV_per_GPa": {"HSE06": -16, "DD-r²SCAN": -16, "r²SCAN": -16}, "growth_of_its_distance_from_the_conduction_band_meV_per_GPa": {"HSE06": 19, "DD-r²SCAN": 19, "r²SCAN": 18}}], "agreement_of_the_methods": "Each of the defect's volumes and slopes has 3 methods. Of the 19 that aren't close to zero, they agree on every sign, and their range is a median 3% of the largest size. They agree on the order of the charges' volumes.", "series_in_HSE06": {"hydrostatic_pressure": {"volume_change_%": [-1.5, 0.0, 1.5], "pressure_GPa": [3.6, 0.0, -3.38], "band_gap_eV": [3.154, 3.146, 3.137], "charge_+1": {"change_in_formation_energy_meV": [-288, 0, 274], "the_same_at_the_conduction_band_meV": [-280, 0, 265], "mean_distance_from_B_to_its_3_nearest_C_Å": [1.615, 1.623, 1.63], "mean_distance_from_C_to_its_3_nearest_C_Å": [1.547, 1.554, 1.561]}, "charge_0": {"change_in_formation_energy_meV": [-301, 0, 286], "mean_distance_from_B_to_its_3_nearest_C_Å": [1.628, 1.635, 1.641], "mean_distance_from_C_to_its_4_nearest_C_Å": [1.629, 1.638, 1.646]}, "charge_-1": {"change_in_formation_energy_meV": [-359, 0, 345], "mean_distance_from_B_to_its_4_nearest_C_Å": [1.764, 1.775, 1.786], "mean_distance_from_C_to_its_4_nearest_C_Å": [1.658, 1.668, 1.677]}, "(+1/0)_above_the_valence_band_eV": [0.375, 0.387, 0.4], "(0/-1)_between_different_centres_above_the_valence_band_eV": [0.799, 0.856, 0.915]}, "biaxial_strain_on_(0 0 1)": {"strain_%": [-2.0, -1.0, 0.0, 1.0, 2.0], "stress_GPa": [-13.71, -6.58, 0.0, 6.06, 11.62], "volume_change_per_unit_strain": 1.8, "band_gap_eV": [2.986, 3.073, 3.146, 3.145, 3.042], "rise_of_the_valence_top_beyond_its_mean_slope_meV": [14, 3, 0, 62, 158], "charge_+1": {"change_in_formation_energy_meV": [-650, -308, 0, 313, 567], "the_same_at_the_conduction_band_meV": [-810, -381, 0, 312, 463], "mean_distance_from_B_to_its_3_nearest_C_Å": [1.607, 1.615, 1.623, 1.631, 1.639], "mean_distance_from_C_to_its_3_nearest_C_Å": [1.541, 1.547, 1.554, 1.58, 1.593]}, "charge_0": {"change_in_formation_energy_meV": [-721, -339, 0, 299, 562], "mean_distance_from_B_to_its_3_nearest_C_Å": [1.626, 1.63, 1.635, 1.64, 1.646], "mean_distance_from_C_to_its_4_nearest_C_Å": [1.621, 1.629, 1.638, 1.646, 1.655]}, "charge_-1": {"change_in_formation_energy_meV": [-994, -480, 0, 386, 709], "mean_distance_from_B_to_its_4_nearest_C_Å": [1.75, 1.762, 1.775, 1.788, 1.801], "mean_distance_from_C_to_its_4_nearest_C_Å": [1.646, 1.657, 1.668, 1.678, 1.689]}, "(+1/0)_above_the_valence_band_eV": [0.316, 0.356, 0.387, 0.374, 0.382], "(0/-1)_between_different_centres_above_the_valence_band_eV": [0.583, 0.716, 0.856, 0.943, 1.004]}, "uniaxial_stress_along_[1 0 0]_unless_another_is_named": {"strain_%": [-1.0, 0.0, 1.0], "stress_GPa": [-5.12, 0.0, 4.87], "volume_change_per_unit_strain": 0.71, "band_gap_eV": [3.04, 3.146, 3.068], "rise_of_the_valence_top_beyond_its_mean_slope_meV": [55, 0, 50], "charge_+1": {"direction": ["[1 0 0]", null, "[0 1 0]"], "change_in_formation_energy_meV": [-122, 0, 65], "the_same_at_the_conduction_band_meV": [-228, 0, -13], "mean_distance_from_B_to_its_3_nearest_C_Å": [1.617, 1.623, 1.625], "mean_distance_from_C_to_its_3_nearest_C_Å": [1.548, 1.554, 1.551]}, "charge_0": {"direction": ["[1 0 0]", null, "[1 1 0]"], "change_in_formation_energy_meV": [-183, 0, 67], "mean_distance_from_B_to_its_3_nearest_C_Å": [1.629, 1.635, 1.635], "mean_distance_from_C_to_its_4_nearest_C_Å": [1.633, 1.638, 1.639]}, "charge_-1": {"direction": ["[0 1 0]", null, "[1 0 0]"], "change_in_formation_energy_meV": [-243, 0, 129], "mean_distance_from_B_to_its_4_nearest_C_Å": [1.77, 1.775, 1.78], "mean_distance_from_C_to_its_4_nearest_C_Å": [1.663, 1.668, 1.672]}, "(+1/0)_above_the_valence_band_eV": [0.326, 0.387, 0.389], "(0/-1)_between_different_centres_above_the_valence_band_eV": [0.797, 0.856, 0.918]}}, "run_times": ["HSE06 relaxation and search for lower states of the perfect supercell, in the DFT code (400 atoms): 36 s on one H200.", "HSE06 relaxation and search for lower states, in the DFT code, 3 runs (400 atoms): 33 to 36 s each on one H100.", "HSE06 relaxations and searches for lower states under strain of the perfect supercell, in the DFT code, 4 runs (400 atoms): 63 to 113 s each on one H200.", "HSE06 relaxations and searches for lower states under strain, in the DFT code, 3 runs (400 atoms): 188 to 217 s each on one H100.", "HSE06 relaxations and searches for lower states under strain of the perfect supercell, in the DFT code (400 atoms): 61 s on one H100.", "DD-r²SCAN relaxation and search for lower states of the perfect supercell, in the DFT code (400 atoms): 45 s on one H100.", "DD-r²SCAN relaxation and search for lower states, in the DFT code, 3 runs (400 atoms): 44 to 53 s each on one H100.", "r²SCAN relaxation and search for lower states of the perfect supercell, in the DFT code (400 atoms): 122 s on 16 vCPUs (AMD EPYC).", "r²SCAN relaxation and search for lower states, in the DFT code, 3 runs (400 atoms): 176 to 583 s each on 16 vCPUs (AMD EPYC, AMD EPYC 9755, Intel Xeon)."]}